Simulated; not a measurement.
{"material": "Fm-3m TiN(100) on Fm-3m YN(100)", "family": "metals on semiconductors and insulators", "design": {"substrate": "YN", "film": "TiN", "fit": 1}, "method": "One abrupt interface between two stoichiometric slabs in vacuum, at 0 K, with the film strained to the substrate. Indices are on the axes of each space group's standard setting. Each crystal was relaxed beforehand in r²SCAN+rVV10 in VASP. The learned potential PET-MAD ranked its faces and endings, and with D3 chose the arrangement, and but for magnetic metals and some other magnets set the film's thinning and inner displacements and each slab's far face, which DFT holds as they are. r²SCAN+rVV10 in our DFT code (PAW, 480 eV, dipole correction) relaxed up to 6 Å on each side of the interface, and the same atoms of each slab alone, for up to three pairs of endings. The values are those of the pair with the highest work of separation less the cost of its two cuts, which is the potential's less what the bare slabs gain in DFT. Band edges are those of the unstrained bulk crystals in HSE06, plus any spin–orbit shift from r²SCAN in VASP, lined up by the atoms' potentials in each slab's middle, and followed to the interface along any field there.", "check_against_measurements": {"summary": "The barriers were compared with published measurements on 249 pairs, whatever face was measured and with a pair's two barriers related by its measured gap, and were 0.45 eV off for electrons and 0.53 for holes (root mean square), with the largest misses on wide gaps. Their differences between two substrates under one metal beat predicting none, though for electrons only narrowly without the gaps of over 5 eV, but those between two metals on one substrate didn't: they were 0.44 eV off against 0.38, though 70% of those measured at 0.2 eV or more had the right sign. The works were compared with those of 62 pairs, mostly from liquid drops on ceramics or glass and then raised by 28% (the median by which the solid metals' calculated surface energies exceed their liquids' measured surface tensions), and were 0.76 J/m² too high on average, most of all on nitrides, SiC and diamond, and their differences were worse than predicting none (1.04 against 0.54 J/m²). The dipole is unchecked. Where two metals' barriers were calculated to differ by 0.65 eV or more, the measured difference was typically a third of that, so a ranking of metals is the calculation's, and may not hold in real contacts. The 25 electron barriers that were calculated at 0.6 eV or less, with 1.5 eV or more for holes, were 0.5 eV too low on average. About a fifth of the library was added after this comparison: most of its magnets, ordered alloys and semimetals, every crystal of over 24 atoms, and those with Pr, Nd or a noble gas. Eleven electron barriers with those metals, seven of them Cr's, were then 0.77 eV off, or 0.43 without Cr on BN, which was 2.2 eV too low. Three more were stopped unfinished.", "properties": {"electron barrier": {"bar": "missed, with an error in a change of substrate of 0.63 eV, against a bar of 0.40 and 1.31 for predicting no change", "least_change_taken_as_resolved": "0.65 eV"}, "hole barrier": {"bar": "missed, with an error in a change of substrate of 0.80 eV, against a bar of 0.40 and 1.71 for predicting no change", "least_change_taken_as_resolved": "0.8 eV"}}, "failed": {"a barrier's change between two metals on one substrate": "an error of 0.44 eV, against a bar of 0.40 and 0.38 for predicting no change", "work of separation": "an error in a change of 1.04 J/m², against a bar of 0.45 and 0.54 for predicting no change"}}, "known_limit": "Against measurements of liquid metals on crystals with a gap, this method's works of separation did worse than predicting no change. They are those of ideal, clean faces, and can be many times the measured ones, above all on diamond, SiC and nitrides. Our DFT code often warns that a k-mesh, which is shifted off Γ, lacks the crystal's symmetry. For 107 bulk crystals with that warning, the HSE06 gaps were within 0.1 eV of VASP's. Its effect on the slabs is untested.", "warnings": ["Nothing tests how far the two crystals would react in time, or whether this interface could be grown. Other faces, endings or oxygen contents can give very different values."], "caution": "Some of these results are doubtful; see the notes after them.", "substrate": {"formula": "YN", "space_group": "Fm-3m", "lattice_lengths_A": [4.887, 4.887, 4.887], "face": "(100)", "cells_in_the_ending": 1, "outer_planes_before_relaxing": "YN, YN at 2.4 Å", "on_the_relaxed_bare_face": "each element's outermost atom lies at a depth of 0.0 Å for Y and 0.0 Å for N", "hse06_gap_eV": 1.06, "r2scan_rvv10_gap_without_spin_orbit_coupling_eV": 0.55, "spin_orbit_coupling_included": true, "bare_ionisation_energy_eV": 3.99, "bare_electron_affinity_eV": 2.92}, "film": {"formula": "TiN", "space_group": "Fm-3m", "lattice_lengths_A": [4.233, 4.233, 4.233], "face": "(100)", "cells_in_the_ending": 1, "outer_planes_before_relaxing": "TiN, TiN at 2.1 Å", "on_the_relaxed_bare_face": "each element's outermost atom lies at a depth of 0.0 Å for N and 0.1 Å for Ti", "note": "The lattice lengths are the unstrained crystal's, and the bare levels the strained film's.", "bare_work_function_eV": 2.93}, "fit": "5 cells of TiN(100) on 4 of YN(100), with [031] along [011], in 47.8 Å² and 140 atoms; the film is strained by +3.3% and +3.3% in the plane and −1.1% along its normal", "values": {"electron_barrier_eV": -0.21, "hole_barrier_eV": 1.28, "work_of_separation_J_per_m2": 1.03, "shortest_distance_across_A": 2.42, "interface_dipole_eV": 0.22}, "standard_errors": {"electron_barrier_eV": 0.21, "hole_barrier_eV": 0.21, "interface_dipole_eV": 0.21}, "definitions": {"electron_barrier_eV": "The substrate's conduction edge less the Fermi level.", "hole_barrier_eV": "The Fermi level less the substrate's valence edge.", "work_of_separation_J_per_m2": "The energy to part the interface into two relaxed slabs, with the film still strained.", "shortest_distance_across_A": "The shortest distance between an atom of the substrate and one of the film.", "interface_dipole_eV": "How far joining raises the film's levels against the substrate's, from where a common vacuum level puts them.", "standard_errors": "Rough allowances for tied endings, a field in a slab, charge in r²SCAN's bands or a semimetal's gap on the k-mesh. They aren't statistical, and leave out the method's own error."}, "search": ["the learned potential PET-MAD, with D3's dispersion, relaxed 32 placings, and has a work of separation of 1.19 J/m² for this one", "YN ends, before relaxing and in one cell of its face, in YN, YN at 2.4 Å", "TiN ends, before relaxing and in one cell of its face, in TiN, TiN at 2.1 Å"], "other_endings": [], "bonding": "shortest distance across 2.42 Å (N–Y, the film's atom first); contacts within 1.17 times their covalent radii and 0.7 Å of both atoms' shortest: N–Y 10.5 per nm² at 2.42–2.90 Å, Ti–N 8.4 per nm² at 2.60–2.63 Å, Ti–Y 10.5 per nm² at 2.87–3.10 Å", "structure": {"cell_A": [[6.911, 0.0, 0.0], [0.0, 6.911, 0.0], [0.0, 0.0, 48.0]], "symbols": "Y N Y N Y N Y N Y N Y N Y N Y N Y N Y N Y N Y N Y N Y N Y N Y N Y N Y N Y N Y N Y N Y N Y N Y N Y N Y N Y N Y N Y N Y N Y N Y N Y N Y N Y N Y N Y N Y N Y N Y N Ti N Ti N Ti N Ti N Ti N Ti N Ti N Ti N Ti N Ti N Ti N Ti N Ti N Ti N Ti N Ti N Ti N Ti N Ti N Ti N Ti N Ti N Ti N Ti N Ti N Ti N Ti N Ti N Ti N Ti N", "substrate_atoms": 80, "positions_from_the_learned_potential_A": [[1.73, 1.73, 6.58], [3.45, 3.45, 6.62], [0.0, 0.0, 8.96], [1.72, 1.73, 8.95], [1.73, 1.73, 11.42], [3.46, -0.0, 11.42], [3.46, 3.46, 13.86], [1.73, 1.73, 13.86], [1.73, 1.73, 16.3], [-0.0, 3.46, 16.3], [0.0, 0.0, 18.75], [1.73, 1.73, 18.75], [1.73, 1.73, 21.19], [3.46, -0.0, 21.19], [0.0, 0.0, 23.63], [1.73, 1.73, 23.63], [1.73, 1.7, 26.08], [6.91, 3.46, 26.15], [0.0, 6.9, 28.48], [1.66, 1.62, 28.46], [1.73, 5.18, 6.58], [3.45, 6.91, 6.62], [0.0, 3.46, 8.96], [1.72, 5.18, 8.95], [1.73, 5.18, 11.42], [3.46, 3.46, 11.42], [3.46, 6.91, 13.86], [1.73, 5.18, 13.86], [1.73, 5.18, 16.3], [-0.0, 6.91, 16.3], [-0.0, 3.46, 18.75], [1.73, 5.18, 18.75], [1.73, 5.18, 21.19], [3.46, 3.46, 21.19], [-0.0, 3.46, 23.63], [1.73, 5.18, 23.63], [1.76, 5.18, 26.08], [6.91, 6.91, 26.1], [0.0, 3.45, 28.4], [1.84, 5.13, 28.47], [5.18, 1.73, 6.58], [6.91, 3.45, 6.62], [3.46, 0.0, 8.96], [5.18, 1.73, 8.95], [5.18, 1.73, 11.42], [6.91, -0.0, 11.42], [6.91, 3.46, 13.86], [5.18, 1.73, 13.86], [5.18, 1.73, 16.3], [3.46, 3.46, 16.3], [3.46, -0.0, 18.75], [5.18, 1.73, 18.75], [5.18, 1.73, 21.19], [6.91, -0.0, 21.19], [3.46, -0.0, 23.63], [5.18, 1.73, 23.63], [5.16, 1.73, 26.08], [3.45, 3.46, 26.1], [3.46, 0.01, 28.47], [5.06, 1.79, 28.45], [5.18, 5.18, 6.58], [6.91, 6.91, 6.62], [3.46, 3.46, 8.96], [5.18, 5.18, 8.95], [5.18, 5.18, 11.42], [6.91, 3.46, 11.42], [6.91, -0.0, 13.86], [5.18, 5.18, 13.86], [5.18, 5.18, 16.3], [3.46, -0.0, 16.3], [3.46, 3.46, 18.75], [5.18, 5.18, 18.75], [5.18, 5.18, 21.19], [6.91, 3.46, 21.19], [3.46, 3.46, 23.63], [5.18, 5.18, 23.63], [5.18, 5.21, 26.08], [3.45, 0.0, 26.04], [3.46, 3.46, 28.48], [5.23, 5.3, 28.46], [0.68, 5.54, 41.27], [1.37, 0.71, 41.42], [1.36, 0.7, 39.3], [0.67, 5.54, 39.32], [0.67, 5.54, 37.23], [1.37, 0.71, 37.21], [1.36, 0.7, 35.11], [0.67, 5.55, 35.15], [0.64, 5.62, 33.08], [1.41, 0.74, 33.01], [1.5, 1.12, 30.93], [0.45, 5.51, 30.94], [2.06, 2.78, 41.27], [2.75, 4.85, 41.42], [2.75, 4.85, 39.3], [2.06, 2.78, 39.32], [2.05, 2.78, 37.23], [2.75, 4.85, 37.21], [2.74, 4.85, 35.11], [2.06, 2.78, 35.15], [2.14, 2.81, 33.07], [2.7, 4.89, 33.0], [2.33, 4.99, 30.92], [2.01, 3.0, 30.94], [4.82, 4.16, 41.27], [5.51, 6.24, 41.42], [5.51, 6.23, 39.3], [4.82, 4.16, 39.32], [4.82, 4.16, 37.23], [5.51, 6.23, 37.21], [5.51, 6.22, 35.11], [4.81, 4.16, 35.15], [4.73, 4.13, 33.08], [5.47, 6.19, 33.01], [5.37, 5.83, 30.94], [4.85, 3.94, 30.95], [6.2, 1.39, 41.27], [6.9, 3.47, 41.42], [6.89, 3.47, 39.3], [6.2, 1.4, 39.32], [6.2, 1.4, 37.23], [6.89, 3.47, 37.21], [6.9, 3.48, 35.17], [6.2, 1.39, 35.15], [6.24, 1.31, 33.08], [6.89, 3.47, 33.16], [6.89, 3.47, 31.3], [6.42, 1.43, 30.95], [3.44, 0.01, 41.27], [4.13, 2.09, 41.42], [4.13, 2.09, 39.3], [3.44, 0.01, 39.32], [3.44, 0.01, 37.23], [4.13, 2.09, 37.21], [4.13, 2.09, 35.11], [3.44, 0.01, 35.12], [3.43, 0.01, 32.99], [4.17, 2.04, 33.01], [4.53, 1.95, 30.95], [3.44, 0.01, 30.88]], "relaxed_positions_A": [[1.73, 1.73, 6.58], [3.45, 3.45, 6.62], [0.0, 0.0, 8.96], [1.72, 1.73, 8.95], [1.73, 1.73, 11.42], [3.46, 0.0, 11.42], [3.46, 3.46, 13.86], [1.73, 1.73, 13.86], [1.73, 1.73, 16.3], [0.0, 3.46, 16.3], [0.0, 0.0, 18.75], [1.73, 1.73, 18.75], [1.73, 1.73, 21.19], [3.46, 0.0, 21.19], [0.0, 0.0, 23.63], [1.73, 1.73, 23.63], [1.73, 1.7, 26.08], [6.91, 3.46, 26.14], [-0.0, 6.91, 28.48], [1.66, 1.62, 28.45], [1.73, 5.18, 6.58], [3.45, 6.91, 6.62], [0.0, 3.46, 8.96], [1.72, 5.18, 8.95], [1.73, 5.18, 11.42], [3.46, 3.46, 11.42], [3.46, 6.91, 13.86], [1.73, 5.18, 13.86], [1.73, 5.18, 16.3], [0.0, 6.91, 16.3], [0.0, 3.46, 18.75], [1.73, 5.18, 18.75], [1.73, 5.18, 21.19], [3.46, 3.46, 21.19], [0.0, 3.46, 23.63], [1.73, 5.18, 23.63], [1.75, 5.19, 26.08], [6.91, 6.91, 26.08], [0.0, 3.45, 28.4], [1.84, 5.13, 28.45], [5.18, 1.73, 6.58], [6.91, 3.45, 6.62], [3.46, 0.0, 8.96], [5.18, 1.73, 8.95], [5.18, 1.73, 11.42], [6.91, 0.0, 11.42], [6.91, 3.46, 13.86], [5.18, 1.73, 13.86], [5.18, 1.73, 16.3], [3.46, 3.46, 16.3], [3.46, 0.0, 18.75], [5.18, 1.73, 18.75], [5.18, 1.73, 21.19], [6.91, 0.0, 21.19], [3.46, 0.0, 23.63], [5.18, 1.73, 23.63], [5.16, 1.72, 26.08], [3.45, 3.46, 26.08], [3.45, 0.01, 28.49], [5.07, 1.79, 28.44], [5.18, 5.18, 6.58], [6.91, 6.91, 6.62], [3.46, 3.46, 8.96], [5.18, 5.18, 8.95], [5.18, 5.18, 11.42], [6.91, 3.46, 11.42], [6.91, 0.0, 13.86], [5.18, 5.18, 13.86], [5.18, 5.18, 16.3], [3.46, 0.0, 16.3], [3.46, 3.46, 18.75], [5.18, 5.18, 18.75], [5.18, 5.18, 21.19], [6.91, 3.46, 21.19], [3.46, 3.46, 23.63], [5.18, 5.18, 23.63], [5.18, 5.21, 26.08], [3.45, 0.0, 26.04], [3.46, 3.46, 28.48], [5.24, 5.3, 28.44], [0.68, 5.54, 41.29], [1.37, 0.7, 41.44], [1.37, 0.7, 39.32], [0.68, 5.54, 39.34], [0.67, 5.54, 37.26], [1.37, 0.7, 37.23], [1.37, 0.72, 35.13], [0.67, 5.55, 35.17], [0.67, 5.6, 33.09], [1.4, 0.73, 33.04], [1.45, 1.07, 30.99], [0.49, 5.52, 30.95], [2.06, 2.77, 41.29], [2.75, 4.85, 41.44], [2.75, 4.85, 39.32], [2.06, 2.77, 39.34], [2.06, 2.77, 37.26], [2.75, 4.85, 37.23], [2.73, 4.85, 35.13], [2.06, 2.78, 35.17], [2.12, 2.78, 33.09], [2.72, 4.88, 33.04], [2.38, 4.93, 30.99], [2.03, 2.96, 30.95], [4.82, 4.15, 41.29], [5.52, 6.23, 41.44], [5.51, 6.23, 39.32], [4.82, 4.16, 39.34], [4.82, 4.16, 37.26], [5.52, 6.23, 37.23], [5.51, 6.21, 35.13], [4.82, 4.15, 35.17], [4.76, 4.15, 33.09], [5.48, 6.2, 33.04], [5.43, 5.86, 30.99], [4.84, 3.97, 30.95], [6.21, 1.39, 41.29], [6.9, 3.47, 41.44], [6.9, 3.46, 39.32], [6.21, 1.39, 39.34], [6.2, 1.39, 37.26], [6.9, 3.47, 37.23], [6.9, 3.47, 35.19], [6.21, 1.39, 35.17], [6.21, 1.33, 33.09], [6.9, 3.47, 33.16], [6.89, 3.47, 31.27], [6.39, 1.42, 30.96], [3.44, 0.01, 41.29], [4.13, 2.08, 41.44], [4.13, 2.08, 39.32], [3.44, 0.01, 39.34], [3.44, 0.01, 37.26], [4.13, 2.08, 37.23], [4.15, 2.08, 35.13], [3.44, 0.01, 35.15], [3.44, 0.01, 33.03], [4.16, 2.05, 33.05], [4.5, 2.0, 31.0], [3.44, 0.01, 30.91]], "largest_force_eV_per_A": 0.035}, "notes_on_the_results": {"warnings": ["The Fermi level has reached r²SCAN's own conduction band, whose carriers hold it back, so the barriers are less sure. The edges are read just behind the relaxed atoms.", "A negative barrier's size isn't reliable, since the edges were corrected after the charge had settled, and the k-mesh misses the band's extremum. It means that there is little or no barrier, and that the other is about the gap."]}, "run_times": ["structure search with the learned potential PET-MAD and D3 (140 atoms): 158 s on 16 vCPUs (AMD EPYC).", "r²SCAN+rVV10 potentials and edges of a bulk crystal in our DFT code (2 atoms): 4 s on 16 vCPUs (AMD EPYC).", "HSE06 band edges of a bulk crystal in our DFT code (2 atoms): 5 s on 16 vCPUs (AMD EPYC).", "r²SCAN+rVV10 relaxation of a slab in our DFT code, 3 runs (60 to 140 atoms): 23 to 267 s each on 16 vCPUs (AMD EPYC, Intel Xeon).", "r²SCAN+rVV10 single point of a slab in our DFT code (140 atoms): 177 s on 60 vCPUs (AMD EPYC).", "r²SCAN+rVV10 single point of a slab in our DFT code, 2 runs (60 to 80 atoms): 48 to 95 s each on 16 vCPUs (AMD EPYC)."]}